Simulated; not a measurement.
{"formula": "FrNaCl2", "space_group": "P4/nmm", "property": "orbital make-up of the electronic states", "method": {"name": "r²SCAN+rVV10, with Löwdin's projections of the states", "program": "our DFT code", "known_error": "In our tests on 61 crystals, our DFT code and VASP agreed within 0.05 eV on a centre and 1 point on a share nine times in ten, but another choice of orbitals often changes a share by 10 to 60% of itself, and typically moves a centre by 0.1 eV, or by 0.3 for an early metal's d and 0.7 for a metal's p."}, "notes": ["Our DFT code projects the states on free atoms' orbitals, made orthogonal by Löwdin's method, and our own script averages over energy, so counts and shares are approximate.", "A shell's centre is the mean energy of the middle 80% of its filled states, over all its element's atoms, and its marks are the means around their 10% and 90% points. Its count includes its share of the bonds, so a formally empty shell has one too.", "Energies are from the valence-band top, and states are counted down to −17 eV. A shell may have gaps between its marks, so its centre is a mean and needn't be a level. Weight in a distant band can pull a mark far out, and the centre too.", "The shares of the highest filled and the lowest empty state are means over any states that are degenerate with them. Those within 0.3 eV can differ, since a flatter band nearby can outweigh that state.", "The values leave out spin–orbit coupling.", "The remaining notes are on the crystal's structure and ground state.", "Nearly all the compounds of Fr from which the hull is built are copies of like elements' compounds, so a missing competing phase is likelier than usual.", "The gap of a halide in r²SCAN+rVV10 is typically 25 to 35% too narrow, by our tests."], "caution": "Some of these results are doubtful; see the notes after them.", "values": {"filled_shells": {"Cl 3p": {"electrons_per_atom": 5.8, "centre_eV": -0.59, "lower_mark_eV": -1.6, "upper_mark_eV": -0.1}}, "shares_within_0.3_eV_of_the_valence_band_top_percent": {"Cl 3p": 97, "the rest": 3}, "shares_within_0.3_eV_of_the_conduction_band_bottom_percent": {"Cl 3p": 2, "the rest": 98}, "shares_of_the_highest_filled_state_percent": {"Cl 3p": 96, "the rest": 4}, "shares_of_the_lowest_empty_state_percent": {"the rest": 100}}, "structure": {"origin_choice": 2, "cell": {"a": 5.131, "c": 9.939}, "sites": [["Fr", "2c", 0.25, 0.25, 0.3047], ["Na", "2c", 0.25, 0.25, 0.9155], ["Cl", "2a", 0.75, 0.25, 0], ["Cl", "2c", 0.25, 0.25, 0.6522]], "relaxed_in": "r²SCAN+rVV10", "starting_structure": "a guess, made by putting other elements into another crystal's structure, with its cell estimated from like compounds, by learned potentials and a fit to DFT's volumes"}, "ground_state": {"method": "r²SCAN+rVV10", "program": "our DFT code", "energy_above_hull_meV_per_atom": 39, "magnetic_order": "none"}, "notes_on_the_results": {"notes": ["The rest of the states lies in shells that aren't named, such as most elements' outer s, or in no orbital, as between the atoms. At the conduction-band bottom it is so large that the named shells are a poor description. Most metals' empty p shells aren't projected on, so their neighbours' counts and shares take in part of that weight."]}, "run_times": {"this_property": ["Our DFT code, r²SCAN+rVV10 single point with density of states (8 atoms, 75 k-points, 726-point k-mesh for the density of states): 14 s on 16 vCPUs (Intel Xeon)."]}}